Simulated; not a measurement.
{"material": "F-43m CuI(110) on Fddd SrN₆(011)", "family": "junctions of semiconductors and insulators", "design": {"substrate": "SrN6", "film": "CuI", "fit": 1}, "method": "One abrupt interface between two stoichiometric slabs in vacuum, at 0 K, with the film strained to the substrate. Indices are on the axes of each space group's standard setting. Each crystal was relaxed beforehand in r²SCAN+rVV10 in VASP. The learned potential PET-MAD ranked its faces and endings, and with D3 chose the arrangement, and but for magnetic metals and some other magnets set the film's thinning and inner displacements and each slab's far face, which DFT holds as they are. r²SCAN+rVV10 in our DFT code (PAW, 480 eV, dipole correction) relaxed up to 6 Å on each side of the interface, and the same atoms of each slab alone, for up to three pairs of endings. The values are those of the pair with the highest work of separation less the cost of its two cuts, which is the potential's less what the bare slabs gain in DFT. Band edges are those of the unstrained bulk crystals in HSE06, plus any spin–orbit shift from r²SCAN in VASP, lined up by the atoms' potentials in each slab's middle, and followed to the interface along any field there.", "check_against_measurements": {"summary": "The valence offsets were compared with published measurements on 103 pairs, whatever face was measured, and the conduction offsets on 40, many of them derived from measured gaps. They were 0.91 and 0.93 eV off (root mean square). Half of the valence offsets were within 0.38 eV, but 19 missed by over 1 eV, and the worst by 3.9 eV. Sorted afterwards, those with a face that is said to be made neutral by a partly filled plane, or with a warning of a field, did no better than predicting no change, and those with a gap of over 6 eV were about 1.2 eV off. The work and the dipole are unchecked. About a fifth of the library was added after this comparison: most of its magnets, ordered alloys and semimetals, every crystal of over 24 atoms, and those with Pr, Nd or a noble gas.", "properties": {"valence offset": {"bar": "missed, with a mean error in a change of 0.92 eV, against a bar of 0.35 and 1.76 for predicting no change", "least_change_taken_as_resolved": "0.95 eV"}, "conduction offset": {"bar": "missed, with a mean error in a change of 0.70 eV, against a bar of 0.35 and 1.42 for predicting no change", "least_change_taken_as_resolved": "0.95 eV"}}}, "known_limit": "Our DFT code often warns that a k-mesh, which is shifted off Γ, lacks the crystal's symmetry. For 107 bulk crystals with that warning, the HSE06 gaps were within 0.1 eV of VASP's. Its effect on the slabs is untested.", "warnings": ["Nothing tests how far the two crystals would react in time, or whether this interface could be grown. Other faces, endings or oxygen contents can give very different values."], "caution": "Some of these results are doubtful; see the notes after them.", "substrate": {"formula": "SrN6", "space_group": "Fddd", "lattice_lengths_A": [6.105, 11.567, 11.611], "face": "(011)", "cells_in_the_ending": 1, "outer_planes_before_relaxing": "N₂, N₂ at 0.5 Å, N₂ at 1.1 Å, Sr₂ at 1.6 Å", "on_the_relaxed_bare_face": "each element's outermost atom lies at a depth of 0.0 Å for N and 1.5 Å for Sr", "hse06_gap_eV": 4.91, "r2scan_rvv10_gap_without_spin_orbit_coupling_eV": 4.04, "spin_orbit_coupling_included": true, "bare_ionisation_energy_eV": 7.14, "bare_electron_affinity_eV": 2.22}, "film": {"formula": "CuI", "space_group": "F-43m", "lattice_lengths_A": [5.985, 5.985, 5.985], "face": "(110)", "cells_in_the_ending": 1, "outer_planes_before_relaxing": "CuI, CuI at 2.1 Å", "on_the_relaxed_bare_face": "each element's outermost atom lies at a depth of 0.0 Å for I and 1.1 Å for Cu", "note": "The lattice lengths are the unstrained crystal's, and the bare levels the strained film's.", "hse06_gap_eV": 2.56, "r2scan_rvv10_gap_without_spin_orbit_coupling_eV": 1.67, "spin_orbit_coupling_included": true, "bare_ionisation_energy_eV": 5.53, "bare_electron_affinity_eV": 2.97}, "fit": "2 cells of CuI(110) on 1 of SrN₆(011), with [001] along [100], in 50.0 Å² and 106 atoms; the film is strained by +2.0% and −3.2% in the plane and +0.2% along its normal", "values": {"valence_offset_eV": 2.1, "conduction_offset_eV": -0.26, "work_of_separation_J_per_m2": 0.43, "shortest_distance_across_A": 1.98, "interface_dipole_eV": 0.49, "alignment": "straddling (type I), with the lower conduction edge in CuI and the higher valence edge in CuI"}, "standard_errors": {}, "definitions": {"valence_offset_eV": "The film's valence edge less the substrate's.", "conduction_offset_eV": "The film's conduction edge less the substrate's.", "work_of_separation_J_per_m2": "The energy to part the interface into two relaxed slabs, with the film still strained.", "shortest_distance_across_A": "The shortest distance between an atom of the substrate and one of the film.", "interface_dipole_eV": "How far joining raises the film's levels against the substrate's, from where a common vacuum level puts them."}, "search": ["the learned potential PET-MAD, with D3's dispersion, relaxed 32 placings, and has a work of separation of 0.41 J/m² for this one", "SrN₆ ends, before relaxing and in one cell of its face, in N₂, N₂ at 0.5 Å, N₂ at 1.1 Å, Sr₂ at 1.6 Å", "CuI ends, before relaxing and in one cell of its face, in CuI, CuI at 2.1 Å"], "other_endings": [], "bonding": "shortest distance across 1.98 Å (Cu–N, the film's atom first); contacts within 1.17 times their covalent radii and 0.7 Å of both atoms' shortest: Cu–N 4.0 per nm² at 1.98–2.08 Å, I–Sr 4.0 per nm² at 3.56–3.64 Å", "structure": {"cell_A": [[6.105, 0.0, 0.0], [0.0, 8.195, 0.0], [0.0, 0.0, 51.84]], "symbols": "N N N N N N Sr Sr N N N N N N N N N N N N Sr Sr N N N N N N N N N N N N Sr Sr N N N N N N N N N N N N Sr Sr N N N N N N N N N N N N Sr Sr N N N N N N Cu I Cu I Cu I Cu I Cu I Cu I Cu I Cu I Cu I Cu I Cu I Cu I Cu I Cu I Cu I Cu I Cu I Cu I", "substrate_atoms": 70, "positions_from_the_learned_potential_A": [[0.57, 3.42, 6.8], [0.95, 7.52, 6.81], [1.55, 2.92, 7.15], [6.08, 7.01, 7.16], [2.57, 2.42, 7.51], [5.06, 6.51, 7.52], [4.59, 3.97, 8.28], [3.03, 8.06, 8.28], [5.19, 1.39, 8.77], [2.43, 5.48, 8.77], [6.1, 0.88, 9.3], [1.53, 4.98, 9.3], [0.91, 0.36, 9.82], [0.62, 4.45, 9.82], [3.69, 7.64, 10.83], [3.94, 3.55, 10.83], [4.58, 7.1, 11.36], [3.05, 3.01, 11.36], [5.47, 6.59, 11.92], [2.16, 2.49, 11.92], [1.53, 8.15, 12.38], [6.1, 4.05, 12.38], [2.16, 5.61, 12.85], [5.47, 1.51, 12.85], [3.05, 5.08, 13.41], [4.58, 0.98, 13.41], [3.94, 4.52, 13.94], [3.69, 0.42, 13.94], [0.64, 3.6, 14.92], [0.89, 7.69, 14.92], [1.53, 3.04, 15.46], [6.1, 7.14, 15.46], [2.41, 2.51, 16.02], [5.22, 6.6, 16.02], [4.58, 4.07, 16.48], [3.05, 8.16, 16.48], [5.22, 1.53, 16.95], [2.41, 5.63, 16.95], [6.1, 1.0, 17.5], [1.53, 5.09, 17.5], [0.89, 0.44, 18.04], [0.64, 4.54, 18.04], [3.69, 7.71, 19.02], [3.94, 3.61, 19.02], [4.58, 7.15, 19.55], [3.05, 3.05, 19.55], [5.47, 6.62, 20.11], [2.16, 2.52, 20.11], [1.53, 8.18, 20.58], [6.1, 4.08, 20.58], [2.15, 5.63, 21.13], [5.45, 1.53, 21.01], [3.06, 5.12, 21.66], [4.57, 1.02, 21.58], [3.97, 4.58, 22.16], [3.69, 0.48, 22.13], [0.59, 3.59, 23.19], [0.85, 7.89, 23.16], [1.53, 3.1, 23.69], [6.09, 7.3, 23.68], [2.46, 2.65, 24.22], [5.21, 6.75, 24.22], [4.6, 4.2, 24.68], [3.05, 0.1, 24.62], [5.15, 1.63, 25.3], [2.37, 5.72, 24.89], [6.1, 1.14, 25.78], [1.52, 5.29, 25.57], [0.94, 0.63, 26.23], [0.69, 4.85, 26.29], [2.47, 0.87, 43.6], [3.05, 2.92, 45.04], [4.37, 2.91, 42.9], [6.08, 0.86, 42.82], [1.65, 0.86, 40.93], [3.19, 2.91, 40.61], [4.79, 2.9, 38.6], [0.26, 0.85, 38.6], [1.74, 0.85, 36.48], [3.32, 2.9, 36.48], [4.79, 2.9, 34.36], [0.26, 0.85, 34.36], [1.72, 0.86, 32.22], [3.31, 2.89, 32.26], [4.76, 2.89, 30.11], [0.27, 0.87, 30.1], [1.79, 0.83, 28.01], [3.31, 2.93, 28.02], [2.47, 4.97, 43.6], [3.05, 7.02, 45.04], [4.37, 7.0, 42.9], [6.08, 4.96, 42.82], [1.65, 4.96, 40.93], [3.19, 7.01, 40.61], [4.79, 7.0, 38.6], [0.26, 4.95, 38.6], [1.74, 4.95, 36.48], [3.32, 7.0, 36.48], [4.79, 7.0, 34.36], [0.26, 4.95, 34.36], [1.76, 4.95, 32.26], [3.31, 7.02, 32.26], [4.78, 7.03, 30.13], [0.21, 4.95, 30.22], [1.59, 4.88, 28.11], [3.34, 6.93, 28.04]], "relaxed_positions_A": [[0.57, 3.42, 6.8], [0.95, 7.52, 6.81], [1.55, 2.92, 7.15], [6.08, 7.01, 7.16], [2.57, 2.42, 7.51], [5.06, 6.51, 7.52], [4.59, 3.97, 8.28], [3.03, 8.06, 8.28], [5.19, 1.39, 8.77], [2.43, 5.48, 8.77], [6.1, 0.88, 9.3], [1.53, 4.98, 9.3], [0.91, 0.36, 9.82], [0.62, 4.45, 9.82], [3.69, 7.64, 10.83], [3.94, 3.55, 10.83], [4.58, 7.1, 11.36], [3.05, 3.01, 11.36], [5.47, 6.59, 11.92], [2.16, 2.49, 11.92], [1.53, 8.15, 12.38], [6.1, 4.05, 12.38], [2.16, 5.61, 12.85], [5.47, 1.51, 12.85], [3.05, 5.08, 13.41], [4.58, 0.98, 13.41], [3.94, 4.52, 13.94], [3.69, 0.42, 13.94], [0.64, 3.6, 14.92], [0.89, 7.69, 14.92], [1.53, 3.04, 15.46], [6.1, 7.14, 15.46], [2.41, 2.51, 16.02], [5.22, 6.6, 16.02], [4.58, 4.07, 16.48], [3.05, 8.16, 16.48], [5.22, 1.53, 16.95], [2.41, 5.63, 16.95], [6.1, 1.0, 17.5], [1.53, 5.09, 17.5], [0.89, 0.44, 18.04], [0.64, 4.54, 18.04], [3.69, 7.71, 19.02], [3.94, 3.61, 19.02], [4.58, 7.15, 19.55], [3.05, 3.05, 19.55], [5.47, 6.62, 20.11], [2.16, 2.52, 20.11], [1.53, 8.18, 20.58], [6.1, 4.08, 20.58], [2.16, 5.65, 21.1], [5.45, 1.55, 20.99], [3.06, 5.12, 21.64], [4.57, 1.03, 21.57], [3.96, 4.57, 22.15], [3.7, 0.48, 22.12], [0.58, 3.59, 23.14], [0.84, 7.88, 23.11], [1.51, 3.08, 23.65], [6.08, 7.28, 23.63], [2.44, 2.6, 24.17], [5.22, 6.7, 24.17], [4.59, 4.17, 24.73], [3.04, 0.07, 24.65], [5.16, 1.6, 25.21], [2.36, 5.71, 24.83], [6.09, 1.11, 25.72], [1.51, 5.28, 25.52], [0.92, 0.59, 26.21], [0.7, 4.83, 26.25], [2.45, 0.87, 43.54], [3.03, 2.92, 44.99], [4.35, 2.9, 42.84], [6.06, 0.86, 42.76], [1.63, 0.86, 40.87], [3.17, 2.91, 40.56], [4.77, 2.9, 38.55], [0.24, 0.85, 38.55], [1.72, 0.85, 36.42], [3.3, 2.9, 36.42], [4.77, 2.9, 34.3], [0.24, 0.85, 34.3], [1.7, 0.86, 32.18], [3.3, 2.88, 32.18], [4.76, 2.88, 30.05], [0.28, 0.86, 30.02], [1.82, 0.78, 27.96], [3.32, 2.91, 27.9], [2.45, 4.97, 43.54], [3.03, 7.02, 44.99], [4.35, 7.0, 42.84], [6.06, 4.96, 42.76], [1.63, 4.96, 40.87], [3.17, 7.0, 40.56], [4.77, 7.0, 38.55], [0.24, 4.95, 38.55], [1.72, 4.95, 36.42], [3.3, 7.0, 36.42], [4.77, 7.0, 34.3], [0.24, 4.95, 34.3], [1.76, 4.94, 32.22], [3.29, 7.01, 32.19], [4.79, 7.03, 30.1], [0.21, 4.94, 30.15], [1.65, 4.89, 28.1], [3.41, 6.9, 27.92]], "largest_force_eV_per_A": 0.056}, "notes_on_the_results": {"warnings": ["Alone, the slab of CuI has rearranged, moving an atom of Cu by 1.8 Å. Its bare levels are that slab's, and the work is measured against it."]}, "run_times": ["structure search with the learned potential PET-MAD and D3 (106 atoms): 296 s on 16 vCPUs (AMD EPYC).", "r²SCAN+rVV10 potentials and edges of a bulk crystal in our DFT code, 2 runs (2 to 14 atoms): 7 to 13 s each on 16 vCPUs (AMD EPYC, Intel Xeon).", "HSE06 band edges of a bulk crystal in our DFT code, 2 runs (2 to 14 atoms): 7 to 13 s each on 16 vCPUs (AMD EPYC).", "r²SCAN+rVV10 relaxation of a slab in our DFT code, 3 runs (36 to 106 atoms): 32 to 648 s each on 16 vCPUs (Intel Xeon).", "r²SCAN+rVV10 single point of a slab in our DFT code, 3 runs (36 to 106 atoms): 36 to 265 s each on 16 vCPUs (AMD EPYC, Intel Xeon)."]}